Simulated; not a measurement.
{"formula": "Sr3ScSb3", "space_group": "P2_1/c", "property": "orbital make-up of the electronic states", "method": {"name": "r²SCAN+rVV10, with Löwdin's projections of the states", "program": "our DFT code", "known_error": "In our tests on 61 crystals, our DFT code and VASP agreed within 0.05 eV on a centre and 1 point on a share nine times in ten, but another choice of orbitals often changes a share by 10 to 60% of itself, and typically moves a centre by 0.1 eV, or by 0.3 for an early metal's d and 0.7 for a metal's p."}, "notes": ["Our DFT code projects the states on free atoms' orbitals, made orthogonal by Löwdin's method, and our own script averages over energy, so counts and shares are approximate.", "A shell's centre is the mean energy of the middle 80% of its filled states, over all its element's atoms, and its marks are the means around their 10% and 90% points. Its count includes its share of the bonds, so a formally empty shell has one too.", "Energies are from the valence-band top, and states are counted down to −17 eV. A shell may have gaps between its marks, so its centre is a mean and needn't be a level. Weight in a distant band can pull a mark far out, and the centre too.", "The shares of the highest filled and the lowest empty state are means over any states that are degenerate with them. Those within 0.3 eV can differ, since a flatter band nearby can outweigh that state.", "The rest of the states lies in shells that aren't named, such as most elements' outer s, or in no orbital, as between the atoms. Most metals' empty p shells aren't projected on, so their neighbours' counts and shares take in part of that weight.", "The empty d shell of Sr is projected on for the shares, and not for the counts.", "The d shells of Sr and Sc are wide enough to take in part of the neighbours' states, so their weight in the filled states can be too high.", "These states are calculated without spin–orbit coupling, which would split Sb 5p.", "The remaining notes are on the crystal's structure and ground state.", "The gap in r²SCAN+rVV10 is typically 20 to 30% too narrow, by our tests."], "values": {"filled_shells": {"Sc 3d": {"electrons_per_atom": 1.8, "centre_eV": -1.12, "lower_mark_eV": null, "upper_mark_eV": -0.4}, "Sb 5s": {"electrons_per_atom": 1.7, "centre_eV": -7.99, "lower_mark_eV": -8.5, "upper_mark_eV": -7.4}, "Sb 5p": {"electrons_per_atom": 4.7, "centre_eV": -1.08, "lower_mark_eV": -2.2, "upper_mark_eV": -0.3}}, "shares_within_0.3_eV_of_the_valence_band_top_percent": {"Sb 5p": 73, "Sr 4d": 19, "Sc 3d": 6, "the rest": 2}, "shares_within_0.3_eV_of_the_conduction_band_bottom_percent": {"Sc 3d": 66, "Sr 4d": 21, "Sb 5p": 4, "the rest": 9}, "shares_of_the_highest_filled_state_percent": {"Sb 5p": 81, "Sr 4d": 16, "Sc 3d": 1, "the rest": 2}, "shares_of_the_lowest_empty_state_percent": {"Sc 3d": 72, "Sr 4d": 18, "Sb 5p": 3, "the rest": 7}}, "structure": {"cell": {"a": 9.324, "b": 8.369, "c": 13.035, "beta": 98.88}, "sites": [["Sr", "4e", 0.0928, 0.2373, 0.0841], ["Sr", "4e", 0.2223, 0.7399, 0.2254], ["Sr", "4e", 0.4007, 0.1854, 0.8865], ["Sc", "4e", 0.3169, 0.5806, 0.9644], ["Sb", "4e", 0.0969, 0.0771, 0.3362], ["Sb", "4e", 0.2457, 0.6014, 0.4945], ["Sb", "4e", 0.4372, 0.0803, 0.6469]], "relaxed_in": "r²SCAN+rVV10", "starting_structure": "a guess, made by putting other elements into another crystal's structure, and relaxing or resizing it with learned potentials"}, "ground_state": {"method": "r²SCAN+rVV10", "program": "our DFT code", "energy_above_hull_meV_per_atom": 8, "magnetic_order": "none"}, "notes_on_the_results": {"notes": ["Part of Sc 3d lies far down, among the s bands, which pull its lower mark down to −4.5 eV, so that isn't given as a value."]}, "run_times": {"this_property": ["Our DFT code, r²SCAN+rVV10 single point with density of states, 2 runs (28 atoms, 3×3×3 k-mesh, 210-point k-mesh for the density of states): 2.3 to 3.1 min each on 16 vCPUs (AMD EPYC).", "Of these, the runs added for the analysis of the shells (methods run: r²SCAN+rVV10) used 50 vCPU-minutes.", "Of these, the runs added for the analysis of the band edges (methods run: r²SCAN+rVV10) used 37 vCPU-minutes.", "A calculation may also rest on runs that weren't added for it."]}}